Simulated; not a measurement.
{"property": "local vibrational modes of a defect", "host": "wurtzite ZnO", "formula": "ZnO", "defect": "S on a site of O paired with a vacancy of O", "symbol": "S_O–v_O", "charge": "0", "space_group_of_the_host": "P6_3mc", "series": ["Local modes of S on a site of O paired with another defect, in wurtzite ZnO", "Local modes of S_O–v_O in wurtzite ZnO, by charge", "Local modes of S_O–v_O(0) across hosts"], "method": "Every value is calculated by DFT, and not measured, in the plane-wave PAW program VASP 6.6.1, and is in the meta-GGA r²SCAN unless it's under another method's name. The cell has 72 sites, on the lattice of r²SCAN in our DFT code, with one mean-value k-point, a cutoff of 500 eV and the PAW files O_GW_new, S_GW and Zn_GW. Each run began with a rough one in PBEsol. The form and spin that it starts from were the lowest at this charge in HSE06, in a search of many sites, shapes and spins in our DFT code, on an earlier build, in which this charge is stable for some Fermi levels. That leaves out states whose carrier spreads into the host's bands. Such a search misses a lower form in about 4% of cases. r²SCAN relaxed that start, and moved the light atom (S#1) by ±0.02 Å along three axes. The other force constants began as the perfect supercell's in r²SCAN, with guessed springs for new bonds. Those that a local mode needs were then calculated, by further moves along it, until at least 95% of it lay along calculated moves. That analysis is by our own code. To compare methods, the screened hybrid HSE06 and the GGAs PBEsol and RPBE were each set to relax the defect in that cell, and to move it there along the highest of those modes, up to three (only the highest of a degenerate set), allowing for a small change in their shape. All keep that one lattice. Each method's own would change its values. There is no dispersion term, spin–orbit coupling, temperature or zero-point expansion of the lattice.", "lab_check": "For modes of heavier atoms, r²SCAN passed a check against 45 measured lines in semiconductors, with none in an oxide. It found no mode for one. Its harmonic values of the rest were 2.0% off on average and 9% at worst, and its changes between defects in one host were 8% off, with the right sign in 269 of the 270 that were over 3%. HSE06 was about 2% off, and PBEsol and RPBE 3 to 4% too low. Over both H and heavier atoms, 45 isotope shifts were 4.6% off. Most of the measured lines were read in abstracts, reviews and tables, and no mode in a gap of the host's bands was among them.", "known_error": "In 95 defects in oxides, nitrides and other crystals with wide gaps, a cell of about twice this size changed local modes by 0.5% on average and 2.6% at most, but for one that relaxed otherwise. A 2×2×2 k-mesh changed those of about 120 defects by 0.2% on average and 3% at most. Harder PAW files at 950 eV changed 115 defects' modes by 0.5% on average and 7% at most. Moving every atom changed three defects' by at most 0.2%. A mode near a band's edge can count as local in one cell and not in another, and one can be missed if it's weakly localised, above all in a gap, or if it lies mostly on a displaced neighbour. Under 1,000 cm⁻¹ HSE06's values, which come from its forces, are now and then rough. ", "definitions": "A local mode here lies outside the perfect crystal's phonon bands (over 1% above their top, or in a gap and 2.5% clear of them), and has at least 30% of its kinetic energy on the light atoms and their neighbours. The defect's other atoms may have modes of their own, which are given apart, and only where they were calculated and lie over 2% above the bands. The point group is that of the atoms within about 3 Å of the defect, to 0.05 Å. Modes that it makes degenerate are given as one, at their mean, since the cell's shape and its k-points can split them, and can lower the point group too. Wavenumbers are harmonic unless they're called anharmonic, and are for each element's commonest isotope. Whether a mode shows in infrared absorption or Raman scattering isn't calculated. A light atom's force constants and own wavenumbers are with every other atom held, along its three principal axes, and aren't lines of a spectrum. Its quartiles are those of the wavenumbers among which its kinetic energy along that axis is shared once all atoms move. Inside the host's bands these are rough, since they rest mostly on the perfect crystal's force constants, and are no sharp lines. A small v is a vacancy.", "structure_in_r²SCAN": {"shape": "One S lies on a 4-fold site of O, with 4 Zn at 2.24 to 2.28 Å. A 4-fold site of O is empty, 3.12 Å from the S. Of the host's other atoms, these have drawn together: Zn–Zn from 3.21 to 2.63 Å and Zn–Zn from 3.21 to 2.63 Å.", "point_group": "Cs", "atoms_Å": {"S#1": "0.000 0.000 0.000", "Zn#2": "0.067 -2.141 0.667", "Zn#3": "1.890 1.015 0.665", "Zn#4": "0.069 -0.050 -2.260", "Zn#5": "-1.783 1.031 0.972"}, "largest_force_left_eV/Å": 0.009}, "electrons_in_r²SCAN": {"net_spin_μB": 0, "least_gap_within_one_spin_at_the_k_point_eV": 2.28, "energies_of_other_net_spins_above_it_unrelaxed_eV": {"2 μB": 2.3}}, "top_of_the_host's_phonon_bands_in_r²SCAN": "584 cm⁻¹, from the force constants of a perfect cell of 140 sites. Those lack the long-range field of the longest longitudinal optical waves, which may lie higher, or in a gap. Without that field a gap among the optical bands can also close, and a mode in it then isn't listed.", "local_modes": [{"r²SCAN_wavenumber_cm⁻¹": 353, "degeneracy": 1, "lies": "in the gap between the host's phonon bands, from 269 to 379 cm⁻¹", "shares_of_its_kinetic_energy": {"S#1": 0.68, "Zn#2": 0.11, "Zn#3": 0.1}, "moves_for_a_longest_of_1": {"S#1": "0.43 0.90 0.04", "Zn#2": "-0.01 -0.28 0.08", "Zn#3": "-0.21 -0.15 -0.08", "Zn#5": "-0.01 -0.06 -0.01"}, "changes_of_bonds_with_those_moves": {"S#1–Zn#2": 1.12, "S#1–Zn#3": -1.05, "S#1–Zn#5": -0.11}, "direction_of_S#1's_move": "88° from the c axis", "isotopes_in_r²SCAN": [{"change": "³⁴S in place of ³²S at S#1", "wavenumber_cm⁻¹": 346, "shift_cm⁻¹": -7.2}], "by_method_cm⁻¹": {"r²SCAN": 353, "HSE06": 361, "PBEsol": 348, "RPBE": 358}, "methods'_range_as_%_of_their_mean": 3.5}, {"r²SCAN_wavenumber_cm⁻¹": 346, "degeneracy": 1, "lies": "in the gap between the host's phonon bands, from 269 to 379 cm⁻¹", "shares_of_its_kinetic_energy": {"S#1": 0.7, "Zn#5": 0.13, "Zn#4": 0.06}, "moves_for_a_longest_of_1": {"S#1": "0.71 -0.32 -0.63", "Zn#2": "-0.03 0.05 0.02", "Zn#3": "-0.10 -0.02 0.01", "Zn#4": "-0.04 0.02 0.20", "Zn#5": "-0.24 0.14 0.11"}, "changes_of_bonds_with_those_moves": {"S#1–Zn#2": -0.18, "S#1–Zn#3": -0.35, "S#1–Zn#4": -0.86, "S#1–Zn#5": 1.27}, "direction_of_S#1's_move": "51° from the c axis", "isotopes_in_r²SCAN": [{"change": "³⁴S in place of ³²S at S#1", "wavenumber_cm⁻¹": 339, "shift_cm⁻¹": -7.3}], "by_method_cm⁻¹": {"r²SCAN": 346, "HSE06": 354, "PBEsol": 341, "RPBE": 356}, "methods'_range_as_%_of_their_mean": 4.3}, {"r²SCAN_wavenumber_cm⁻¹": 341, "degeneracy": 1, "lies": "in the gap between the host's phonon bands, from 269 to 379 cm⁻¹", "shares_of_its_kinetic_energy": {"S#1": 0.67, "Zn#4": 0.07, "Zn#3": 0.07, "Zn#2": 0.06}, "moves_for_a_longest_of_1": {"S#1": "0.57 -0.30 0.76", "Zn#2": "-0.03 0.19 -0.10", "Zn#3": "-0.19 -0.08 -0.10", "Zn#4": "-0.02 0.01 -0.24", "Zn#5": "-0.07 0.04 0.01"}, "changes_of_bonds_with_those_moves": {"S#1–Zn#2": -0.74, "S#1–Zn#3": -0.79, "S#1–Zn#4": 0.97, "S#1–Zn#5": 0.34}, "direction_of_S#1's_move": "40° from the c axis", "isotopes_in_r²SCAN": [{"change": "³⁴S in place of ³²S at S#1", "wavenumber_cm⁻¹": 334, "shift_cm⁻¹": -6.9}], "by_method_cm⁻¹": {"r²SCAN": 341, "HSE06": 348, "PBEsol": 336, "RPBE": 347}, "methods'_range_as_%_of_their_mean": 3.7}], "light_atoms_in_r²SCAN": [{"atom": "S#1", "neighbours_Å": {"Zn#2": 2.244, "Zn#3": 2.246, "Zn#4": 2.261, "Zn#5": 2.277}, "principal_axes": [{"axis": "0.48 0.88 0.00", "force_constant_eV/Å²": 13.0, "own_wavenumber_cm⁻¹": 332, "quartiles_cm⁻¹": [350, 350, 350]}, {"axis": "0.49 -0.27 -0.83", "force_constant_eV/Å²": 12.6, "own_wavenumber_cm⁻¹": 328, "quartiles_cm⁻¹": [340, 350, 350]}, {"axis": "0.73 -0.40 0.56", "force_constant_eV/Å²": 12.3, "own_wavenumber_cm⁻¹": 323, "quartiles_cm⁻¹": [340, 340, 340]}]}], "bonds_by_method_Å": {"mean from S#1 to Zn#2, Zn#3, Zn#4 and Zn#5": {"r²SCAN": 2.257, "HSE06": 2.256, "PBEsol": 2.253, "RPBE": 2.25}}, "host_crystal": {"primitive_cell_Å": ["3.2354 0.0000 0.0000", "-1.6177 2.8020 0.0000", "0.0000 0.0000 5.2115"], "supercell_matrices": {"72 sites": [[-1, -3, -1], [1, 3, -1], [3, 0, -1]]}}, "run_times": ["r²SCAN relaxation, force constants and local modes, in VASP, in the small cell (71 atoms): 2,779 s on 16 vCPUs (AMD EPYC).", "HSE06 relaxation and displacements, in VASP, in the small cell (71 atoms): 4,624 s on 32 vCPUs (Intel Xeon).", "PBEsol relaxation and displacements, in VASP, in the small cell (71 atoms): 365 s on 16 vCPUs (AMD EPYC).", "RPBE relaxation and displacements, in VASP, in the small cell (71 atoms): 567 s on 16 vCPUs (AMD EPYC).", "r²SCAN single point at another spin, in VASP, in the small cell (71 atoms): 271 s on 16 vCPUs (Intel Xeon)."]}